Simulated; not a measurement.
{"formula": "MgPtP", "space_group": "Pmc2_1", "property": "orbital make-up of the electronic states", "method": {"name": "r²SCAN, with Löwdin's projections of the states", "program": "our DFT code", "known_error": "In our tests on 61 crystals, our DFT code and VASP agreed within 0.05 eV on a centre and 1 point on a share nine times in ten, but another choice of orbitals often changes a share by 10 to 60% of itself, and typically moves a centre by 0.1 eV, or by 0.3 for an early metal's d and 0.7 for a metal's p."}, "notes": ["Our DFT code projects the states on free atoms' orbitals, made orthogonal by Löwdin's method, and our own script averages over energy, so counts and shares are approximate.", "A shell's centre is the mean energy of the middle 80% of its filled states, over all its element's atoms, and its marks are the means around their 10% and 90% points. Its count includes its share of the bonds, so a formally empty shell has one too.", "Energies are from the Fermi level, and states are counted down to −12 eV, or −17 for P 3p. A shell may have gaps between its marks, so its centre is a mean and needn't be a level. Weight in a distant band can pull a mark far out, and the centre too.", "Densities of states are of both spins, and are converged to about 5%, except beside narrow peaks and in dips. Those at the Fermi level are averaged over about 0.1 eV, so beside a steep edge they take in its tail.", "The rest of the states lies in shells that aren't named, such as most elements' outer s, or in no orbital, as between the atoms. Most metals' empty p shells aren't projected on, so their neighbours' counts and shares take in part of that weight.", "These states are calculated without spin–orbit coupling, which would split Pt 5d."], "structure": {"cell": {"a": 3.933, "b": 8.259, "c": 6.287}, "sites": [["Mg", "2a", 0, 0.0829, 0], ["Mg", "2a", 0, 0.361, 0.4299], ["Pt", "2b", 0.5, 0.1593, 0.6853], ["Pt", "2b", 0.5, 0.3222, 0.0701], ["P", "2b", 0.5, 0.109, 0.3161], ["P", "2b", 0.5, 0.4337, 0.7364]], "relaxed_in": "r²SCAN", "starting_structure": "a guess, made by putting other elements into another crystal's structure, and relaxing or resizing it with learned potentials"}, "values": {"filled_shells": {"Pt 5d": {"electrons_per_atom": 8.9, "centre_eV": -4.54, "lower_mark_eV": -6.9, "upper_mark_eV": -2.4}, "P 3p": {"electrons_per_atom": 4.2, "centre_eV": -4.62, "lower_mark_eV": -7.6, "upper_mark_eV": -1.2}}, "states_at_the_fermi_level_per_eV_per_atom": 0.17, "mean_states_per_eV_per_atom_in_ranges_from_the_fermi_level": {"−1.5 to 0 eV": 0.26, "−0.3 to 0 eV": 0.18, "0 to 0.3 eV": 0.19, "0 to 1.5 eV": 0.28}, "shares_at_the_fermi_level_percent": {"P 3p": 43, "Pt 5d": 25, "the rest": 32}, "states_at_the_fermi_level_per_eV_per_atom_of_its_element": {"Pt 5d": 0.12, "P 3p": 0.22}}, "ground_state": {"method": "r²SCAN", "program": "our DFT code", "energy_above_hull_meV_per_atom": 54, "magnetic_order": "none"}, "notes_on_the_results": {"notes": ["Within 1.5 eV of the Fermi level the density of states, per eV and atom and averaged over about 0.1 eV, is highest (0.45) at −1.40 eV. Within 1.5 eV of the Fermi level it is lowest (0.16) at +0.05 eV."]}, "run_times": {"this_property": ["Our DFT code, r²SCAN single point with density of states (12 atoms, 270 k-points, 1,496-point k-mesh for the density of states): 64 s on 16 vCPUs (Intel Xeon)."]}}